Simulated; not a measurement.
{"material": "R3c BiFeO₃(11-20) on Cmce BaB₂Se₆(001)", "family": "junctions of semiconductors and insulators", "design": {"substrate": "BaB2Se6", "film": "BiFeO3", "fit": 1}, "method": "One abrupt interface between two stoichiometric slabs in vacuum, at 0 K, with the film strained to the substrate. Indices are on the axes of each space group's standard setting. Each crystal was relaxed beforehand in r²SCAN+rVV10 in VASP. The learned potential PET-MAD ranked its faces and endings, and with D3 chose the arrangement, and but for magnetic metals and some other magnets set the film's thinning and inner displacements and each slab's far face, which DFT holds as they are. r²SCAN+rVV10 in our DFT code (PAW, 480 eV, dipole correction) relaxed up to 6 Å on each side of the interface, and the same atoms of each slab alone, for up to three pairs of endings. The values are those of the pair with the highest work of separation less the cost of its two cuts, which is the potential's less what the bare slabs gain in DFT. That pair's bare film is then compared, by its shape, with a table, made once beforehand, of the substrates that this library's calculations relaxed for the same cut of its face. Here the most like of them lies clearly above the lowest in a cell that tiles this one, of those with no more paired anions. So the film is also started from that lowest slab, strained to fit, and relaxed and run in the same way as the search's. It ends 0.10 J/m² lower, so the work of separation, the film's bare levels and the dipole are that film's. The field that carries the film's band edges to the interface in the joined cell is still fitted with the search's own film. Band edges are those of the unstrained bulk crystals in HSE06, plus any spin–orbit shift, lined up by the atoms' potentials in each slab's middle, and followed to the interface along any field there. The spin–orbit shifts of BaB₂Se₆ are from r²SCAN in VASP.", "check_against_measurements": {"summary": "The valence offsets were compared with published measurements on 103 pairs, whatever face was measured, and the conduction offsets on 40, many of them derived from measured gaps. They were 0.91 and 0.93 eV off (root mean square). Half of the valence offsets were within 0.38 eV, but 19 missed by over 1 eV, and the worst by 3.9 eV. Sorted afterwards, those with a face that is said to be made neutral by a partly filled plane, or with a warning of a field, did no better than predicting no change, and those with a gap of over 6 eV were about 1.2 eV off. The work and the dipole are unchecked. About a fifth of the library was added after this comparison: most of its magnets, ordered alloys and semimetals, every crystal of over 24 atoms, and those with Pr, Nd or a noble gas.", "properties": {"valence offset": {"bar": "missed, with a mean error in a change of 0.92 eV, against a bar of 0.35 and 1.76 for predicting no change", "least_change_taken_as_resolved": "0.95 eV"}, "conduction offset": {"bar": "missed, with a mean error in a change of 0.70 eV, against a bar of 0.35 and 1.42 for predicting no change", "least_change_taken_as_resolved": "0.95 eV"}}}, "known_limit": "Our DFT code often warns that a k-mesh, which is shifted off Γ, lacks the crystal's symmetry. For 107 bulk crystals with that warning, the HSE06 gaps were within 0.1 eV of VASP's. Its effect on the slabs is untested.", "warnings": ["HSE06 can miss a magnet's gap by over 1 eV. It makes those of iron(III)'s and chromium(III)'s oxides too wide, and those of manganese(II)'s compounds too narrow.", "Nothing tests how far the two crystals would react in time, or whether this interface could be grown. Other faces, endings or oxygen contents can give very different values."], "caution": "Some of these results are doubtful; see the notes after them.", "substrate": {"formula": "BaB2Se6", "space_group": "Cmce", "lattice_lengths_A": [11.283, 7.697, 10.299], "face": "(001)", "cells_in_the_ending": 1, "outer_planes_before_relaxing": "Se, Se₂ at 0.5 Å, BaB₂ at 1.4 Å, Se₂ at 2.4 Å", "on_the_relaxed_bare_face": "each element's outermost atom lies at a depth of 0.0 Å for Se, 1.4 Å for B and 1.7 Å for Ba", "hse06_gap_eV": 2.59, "r2scan_rvv10_gap_without_spin_orbit_coupling_eV": 1.95, "spin_orbit_coupling_included": true, "bare_ionisation_energy_eV": 6.03, "bare_electron_affinity_eV": 3.45}, "film": {"formula": "BiFeO3", "space_group": "R3c", "lattice_lengths_A": [5.558, 5.558, 13.717], "face": "(11-20)", "cells_in_the_ending": 1, "outer_planes_before_relaxing": "O₂, O at 0.9 Å, Bi₂Fe₂ at 1.3 Å, O at 1.7 Å (the cut goes through a plane of O₃, and leaves it partly filled, with O₂)", "on_the_relaxed_bare_face": "each element's outermost atom lies at a depth of 0.0 Å for O, 0.6 Å for Bi and 1.2 Å for Fe", "space_group_note": "The group is that without the spins. The cell was relaxed in a magnetic order of lower symmetry.", "note": "The lattice lengths are the unstrained crystal's, and the bare levels the strained film's.", "hse06_gap_eV": 3.37, "r2scan_rvv10_gap_without_spin_orbit_coupling_eV": 1.89, "spin_orbit_coupling_included": false, "bare_ionisation_energy_eV": 6.2, "bare_electron_affinity_eV": 2.82}, "fit": "2 cells of BiFeO₃(11-20) on 2 of BaB₂Se₆(001), with [2-201] along [010], in 86.8 Å² and 212 atoms; the film is strained by +1.0% and −2.4% in the plane and +1.0% along its normal", "values": {"valence_offset_eV": -1.28, "conduction_offset_eV": -0.5, "work_of_separation_J_per_m2": 0.54, "shortest_distance_across_A": 2.55, "interface_dipole_eV": -1.12, "alignment": "staggered (type II), with the lower conduction edge in BiFeO₃ and the higher valence edge in BaB₂Se₆"}, "standard_errors": {}, "definitions": {"valence_offset_eV": "The film's valence edge less the substrate's.", "conduction_offset_eV": "The film's conduction edge less the substrate's.", "work_of_separation_J_per_m2": "The energy to part the interface into two relaxed slabs, with the film still strained.", "shortest_distance_across_A": "The shortest distance between an atom of the substrate and one of the film.", "interface_dipole_eV": "How far joining raises the film's levels against the substrate's, from where a common vacuum level puts them."}, "search": ["the learned potential PET-MAD, with D3's dispersion, relaxed 48 placings of 3 pairs of endings, and has a work of separation of 0.58 J/m² for this one, against its own bare slabs", "BaB₂Se₆ ends, before relaxing and in one cell of its face, in Se, Se₂ at 0.5 Å, BaB₂ at 1.4 Å, Se₂ at 2.4 Å", "BiFeO₃ ends, before relaxing and in one cell of its face, in O₂, O at 0.9 Å, Bi₂Fe₂ at 1.3 Å, O at 1.7 Å (the cut goes through a plane of O₃, and leaves it partly filled, with O₂)", "the potential has no spin, and was given Ga in place of Fe"], "other_endings": ["with BiFeO₃ ending in O, O at 0.4 Å, O at 1.1 Å, Bi₂Fe₂ at 1.5 Å (the cut goes through a plane of O₃, and leaves it partly filled, with O), the search's own cells rank 0.31 J/m² behind in the same DFT, and that pair was taken no further", "with BiFeO₃ ending in O, O at 0.4 Å, O at 1.3 Å, Bi₂Fe₂ at 1.7 Å (the cut goes through a plane of O₂, and leaves it partly filled, with O), the search's own cells rank 0.34 J/m² behind in the same DFT, and that pair was taken no further"], "bonding": "shortest distance across 2.55 Å (O–Ba, the film's atom first); contacts within 1.17 times their covalent radii and 0.7 Å of both atoms' shortest: O–Ba 2.3 per nm² at 2.55–2.69 Å", "magnetism": ["bulk BiFeO₃ is antiferromagnetic, with 4.0 µB on Fe, which came lowest from 6 collinear starts in VASP's r²SCAN before it was relaxed, by 89 meV for each magnetic atom; longer and non-collinear orders weren't tried, and the real crystal's may differ", "in our DFT code's spheres, which differ from VASP's, its magnetic atoms nearest the interface have 3.5 to 3.6 µB on Fe, against 3.4 to 3.6 µB on Fe at the bare face; inside the slab they have 3.7 µB on Fe", "BiFeO₃'s cells are counted as magnetic ones, and its slab's moments needn't cancel", "BiFeO₃'s edges leave out spin–orbit coupling", "with spins started as in the bulk, the joined cell has 0.0 µB, and its parts 0.0"], "moments_of_the_structures_atoms_bohr_magnetons": [0.0, 0.0, -0.0, 0.0, 0.0, -0.0, 0.0, 0.0, 0.0, -0.0, 0.0, 0.0, 0.0, -0.0, 0.0, -0.0, 0.0, -0.0, 0.0, 0.0, 0.0, -0.0, -0.0, 0.0, 0.0, 0.0, -0.0, 0.0, 0.0, -0.0, -0.0, -0.0, -0.0, -0.0, -0.0, 0.01, -0.0, -0.0, -0.0, 0.0, -0.0, -0.0, 0.0, -0.0, -0.0, 0.0, -0.0, 0.0, -0.0, 0.0, -0.0, -0.0, 0.0, -0.0, -0.0, 0.0, -0.0, 0.0, 0.0, -0.0, 0.0, -0.0, -0.0, -0.0, 0.0, 0.0, 0.0, 0.0, 0.0, -0.0, 0.0, -0.0, -0.18, 0.23, -0.16, -0.0, -0.0, 3.46, -3.49, 0.02, 0.17, 0.08, 0.01, -0.06, -0.06, -0.0, 0.0, 3.66, -3.7, 0.03, 0.07, 0.05, -0.08, -0.07, -0.04, -0.0, -0.0, 3.74, -3.74, 0.04, 0.06, 0.07, -0.07, -0.06, -0.04, -0.0, 0.0, 3.74, -3.74, 0.04, 0.07, 0.07, -0.07, -0.06, -0.04, -0.0, 0.0, 3.74, -3.74, 0.04, 0.06, 0.06, -0.08, -0.06, -0.05, -0.0, -0.0, 3.71, -3.73, 0.03, 0.04, -0.01, -0.12, -0.09, -0.02, 0.0, 0.0, 3.61, -3.65, 0.07, -0.13, 0.22, -0.18, 0.23, -0.16, -0.0, -0.0, 3.46, -3.49, 0.02, 0.17, 0.08, 0.01, -0.06, -0.06, -0.0, 0.0, 3.66, -3.7, 0.03, 0.07, 0.05, -0.08, -0.07, -0.04, -0.0, -0.0, 3.74, -3.74, 0.04, 0.06, 0.07, -0.07, -0.06, -0.04, -0.0, 0.0, 3.74, -3.74, 0.04, 0.07, 0.07, -0.07, -0.06, -0.04, -0.0, 0.0, 3.74, -3.74, 0.04, 0.04, 0.06, -0.07, -0.1, -0.05, 0.0, 0.0, 3.67, -3.75, 0.03, 0.07, -0.05, -0.06, -0.09, -0.05, 0.0, 0.0, 3.64, -3.51, 0.08, -0.01, 0.16], "structure": {"cell_A": [[-4.338, 6.359, 0.0], [-9.321, -6.359, 0.0], [0.0, 0.0, 53.76]], "symbols": "Se Se Se Ba B B Se Se Se Se Se Se Ba B B Se Se Se Se Se Se Ba B B Se Se Se Se Se Se Ba B B Se Se Se Se Se Se Ba B B Se Se Se Se Se Se Ba B B Se Se Se Se Se Se Ba B B Se Se Se Se Se Se Ba B B Se Se Se O O O Bi Bi Fe Fe O O O O O O Bi Bi Fe Fe O O O O O O Bi Bi Fe Fe O O O O O O Bi Bi Fe Fe O O O O O O Bi Bi Fe Fe O O O O O O Bi Bi Fe Fe O O O O O O Bi Bi Fe Fe O O O O O O Bi Bi Fe Fe O O O O O O Bi Bi Fe Fe O O O O O O Bi Bi Fe Fe O O O O O O Bi Bi Fe Fe O O O O O O Bi Bi Fe Fe O O O O O O Bi Bi Fe Fe O O O O O O Bi Bi Fe Fe O O O", "substrate_atoms": 72, "positions_from_the_learned_potential_A": [[-2.69, 3.94, 7.38], [-3.11, 0.76, 7.75], [-8.9, -3.19, 7.74], [-6.85, 0.02, 9.12], [-10.48, -2.41, 8.75], [-3.26, 2.52, 8.75], [-10.21, -0.62, 9.68], [-5.03, 2.91, 9.67], [-1.85, 2.71, 10.28], [-13.22, -0.64, 12.51], [-5.68, 2.51, 12.97], [-9.58, -0.15, 12.97], [-2.17, 3.18, 13.95], [-7.89, -0.72, 13.95], [-5.77, 0.72, 13.95], [-7.98, -2.51, 14.92], [-4.08, 0.15, 14.92], [-0.44, 0.64, 15.39], [-2.61, 3.82, 17.66], [-3.32, 0.67, 18.12], [-8.74, -3.02, 18.12], [-6.83, 0.0, 19.1], [-10.43, -2.46, 19.1], [-3.23, 2.46, 19.1], [-10.34, -0.67, 20.07], [-4.92, 3.02, 20.07], [-1.73, 2.54, 20.54], [-3.84, 5.63, 22.96], [-5.69, 2.48, 23.31], [-9.51, -0.07, 23.25], [-2.2, 3.22, 24.69], [-7.85, -0.73, 24.2], [-5.7, 0.7, 24.25], [-8.06, -2.47, 25.21], [-4.04, 0.16, 25.29], [-9.59, -5.89, 25.8], [-5.19, -2.42, 7.38], [-9.94, 0.76, 7.75], [-6.4, 3.17, 7.74], [-0.02, 0.02, 9.12], [-3.65, -2.41, 8.75], [-5.75, -3.84, 8.75], [-3.38, -0.62, 9.68], [-7.52, -3.45, 9.67], [-8.68, 2.71, 10.28], [-6.39, -0.64, 12.51], [-8.17, -3.85, 12.97], [-2.75, -0.15, 12.97], [-4.66, -3.18, 13.95], [-1.06, -0.72, 13.95], [-8.26, -5.64, 13.95], [-5.49, 3.85, 14.92], [-10.91, 0.15, 14.92], [-7.27, 0.64, 15.39], [-5.1, -2.54, 17.66], [-10.15, 0.67, 18.12], [-6.25, 3.33, 18.12], [0.0, 0.0, 19.1], [-3.6, -2.46, 19.1], [-10.06, 2.46, 19.1], [-3.51, -0.67, 20.07], [-7.41, -3.33, 20.07], [-8.56, 2.54, 20.54], [-6.31, -0.69, 22.83], [-8.28, -3.91, 23.34], [-2.63, -0.0, 23.39], [-4.63, -3.16, 24.47], [-5.37, 5.57, 24.37], [-12.52, 0.69, 24.33], [-5.72, 3.78, 25.29], [-10.75, 0.24, 25.23], [-7.22, 0.56, 25.69], [-3.95, 2.07, 46.24], [-0.16, 0.18, 46.38], [-11.58, -1.15, 45.86], [-4.2, 4.53, 45.5], [-2.25, 1.39, 45.11], [-8.51, -5.3, 45.14], [-10.02, -1.87, 45.33], [-9.61, -3.72, 45.14], [-2.74, 3.23, 43.97], [-6.73, 4.55, 44.06], [-4.35, 6.21, 43.72], [-5.08, 1.71, 43.5], [-2.72, 0.71, 42.84], [-9.41, -3.45, 42.42], [-11.57, -0.31, 42.49], [-3.64, 2.61, 42.45], [-1.41, -0.64, 42.48], [-4.94, 3.99, 42.07], [-3.02, -1.51, 41.31], [-2.27, 2.98, 41.13], [-4.59, 1.37, 40.96], [-0.68, 0.08, 40.82], [-11.92, -0.83, 40.06], [-4.59, 4.44, 39.65], [-2.42, 1.26, 39.69], [-8.46, -5.4, 39.68], [-10.63, -2.23, 39.66], [-9.75, -4.01, 39.27], [-2.85, 3.27, 38.51], [-6.75, 4.55, 38.37], [-4.43, 6.14, 38.15], [-5.18, 1.67, 38.02], [-2.76, 0.76, 37.26], [-9.41, -3.51, 36.84], [-11.58, -0.33, 36.88], [-3.64, 2.54, 36.87], [-1.47, -0.64, 36.85], [-4.93, 3.94, 36.46], [-3.01, -1.5, 35.7], [-2.26, 2.96, 35.57], [-4.59, 1.37, 35.34], [-0.68, 0.08, 35.21], [-11.92, -0.83, 34.45], [-4.59, 4.44, 34.03], [-2.42, 1.26, 34.07], [-8.46, -5.4, 34.06], [-10.63, -2.23, 34.04], [-9.75, -4.01, 33.66], [-2.85, 3.27, 32.89], [-6.82, 4.56, 32.7], [-4.43, 6.15, 32.56], [-5.17, 1.68, 32.44], [-2.74, 0.74, 31.66], [-9.46, -3.46, 31.23], [-11.55, -0.35, 31.36], [-3.67, 2.53, 31.28], [-1.47, -0.63, 31.28], [-4.98, 3.94, 30.85], [-3.08, -1.59, 30.1], [-2.37, 3.05, 29.94], [-4.47, 1.41, 29.85], [-0.73, -0.0, 29.63], [-11.98, -0.68, 28.7], [-4.64, 4.46, 28.57], [-2.25, 1.34, 28.34], [-8.23, -5.23, 28.64], [-10.75, -2.2, 28.61], [-9.64, -4.08, 28.38], [-2.38, 3.38, 27.22], [-2.08, -1.15, 27.48], [-8.61, -1.11, 46.24], [-4.82, -3.0, 46.38], [-6.91, 2.03, 45.86], [-8.86, 1.35, 45.5], [-6.91, -1.79, 45.11], [-3.85, -2.12, 45.14], [-5.36, 1.31, 45.33], [-4.95, -0.54, 45.14], [-7.4, 0.05, 43.97], [-11.39, 1.37, 44.06], [-9.01, 3.03, 43.72], [-9.74, -1.47, 43.5], [-7.38, -2.46, 42.84], [-4.75, -0.27, 42.42], [-6.91, 2.87, 42.49], [-8.3, -0.57, 42.45], [-6.07, -3.82, 42.48], [-9.6, 0.81, 42.07], [-7.68, -4.69, 41.31], [-6.93, -0.2, 41.13], [-9.25, -1.81, 40.96], [-5.34, -3.09, 40.82], [-7.26, 2.35, 40.06], [-9.25, 1.26, 39.65], [-7.08, -1.92, 39.69], [-3.8, -2.22, 39.68], [-5.97, 0.95, 39.66], [-5.09, -0.83, 39.27], [-7.51, 0.09, 38.51], [-11.42, 1.37, 38.37], [-9.09, 2.96, 38.15], [-9.84, -1.51, 38.02], [-7.42, -2.42, 37.26], [-4.75, -0.33, 36.84], [-6.92, 2.85, 36.88], [-8.3, -0.64, 36.87], [-6.13, -3.81, 36.85], [-9.59, 0.76, 36.46], [-7.67, -4.68, 35.7], [-6.92, -0.22, 35.57], [-9.25, -1.81, 35.34], [-5.34, -3.09, 35.21], [-7.26, 2.35, 34.45], [-9.25, 1.26, 34.03], [-7.08, -1.92, 34.07], [-3.8, -2.22, 34.06], [-5.97, 0.95, 34.04], [-5.09, -0.83, 33.66], [-7.51, 0.09, 32.89], [-11.39, 1.36, 32.82], [-9.12, 3.0, 32.54], [-9.83, -1.46, 32.46], [-7.5, -2.39, 31.62], [-4.71, -0.36, 31.33], [-7.0, 2.87, 31.26], [-8.29, -0.6, 31.21], [-6.21, -3.81, 31.31], [-9.59, 0.79, 30.82], [-7.72, -4.73, 30.38], [-6.94, -0.17, 29.95], [-9.36, -1.72, 29.74], [-5.43, -3.13, 29.69], [-6.98, 2.41, 28.65], [-9.18, 1.49, 28.42], [-6.67, -2.16, 28.13], [-3.56, -1.86, 28.25], [-5.91, 0.92, 28.82], [-4.73, -2.95, 27.21], [-5.06, -0.56, 28.07], [-6.88, -4.41, 27.71]], "relaxed_positions_A": [[-2.69, 3.94, 7.38], [-3.11, 0.76, 7.75], [-8.9, -3.19, 7.74], [-6.85, 0.02, 9.12], [-10.48, -2.41, 8.75], [-3.26, 2.52, 8.75], [-10.21, -0.62, 9.68], [-5.03, 2.91, 9.67], [-1.85, 2.71, 10.28], [-13.22, -0.64, 12.51], [-5.68, 2.51, 12.97], [-9.58, -0.15, 12.97], [-2.17, 3.18, 13.95], [-7.89, -0.72, 13.95], [-5.77, 0.72, 13.95], [-7.98, -2.51, 14.92], [-4.08, 0.15, 14.92], [-0.44, 0.64, 15.39], [-2.61, 3.82, 17.66], [-3.32, 0.67, 18.12], [-8.74, -3.02, 18.12], [-6.83, 0.0, 19.1], [-10.43, -2.46, 19.1], [-3.23, 2.46, 19.1], [-10.34, -0.67, 20.07], [-4.92, 3.02, 20.07], [-1.73, 2.54, 20.54], [-3.84, 5.62, 22.99], [-5.65, 2.48, 23.31], [-9.53, -0.1, 23.26], [-2.22, 3.2, 24.66], [-7.86, -0.73, 24.21], [-5.7, 0.7, 24.26], [-8.09, -2.48, 25.22], [-4.05, 0.13, 25.3], [-9.61, -5.86, 25.82], [-5.19, -2.42, 7.38], [-9.94, 0.76, 7.75], [-6.4, 3.17, 7.74], [-0.02, 0.02, 9.12], [-3.65, -2.41, 8.75], [-5.75, -3.84, 8.75], [-3.38, -0.62, 9.68], [-7.52, -3.45, 9.67], [-8.68, 2.71, 10.28], [-6.39, -0.64, 12.51], [-8.17, -3.85, 12.97], [-2.75, -0.15, 12.97], [-4.66, -3.18, 13.95], [-1.06, -0.72, 13.95], [-8.26, -5.64, 13.95], [-5.49, 3.85, 14.92], [-10.91, 0.15, 14.92], [-7.27, 0.64, 15.39], [-5.1, -2.54, 17.66], [-10.15, 0.67, 18.12], [-6.25, 3.33, 18.12], [0.0, 0.0, 19.1], [-3.6, -2.46, 19.1], [-10.06, 2.46, 19.1], [-3.51, -0.67, 20.07], [-7.41, -3.33, 20.07], [-8.56, 2.54, 20.54], [-6.31, -0.7, 22.86], [-8.25, -3.91, 23.33], [-2.63, -0.02, 23.4], [-4.62, -3.18, 24.4], [-5.38, 5.57, 24.39], [-12.52, 0.7, 24.34], [-5.74, 3.77, 25.31], [-10.75, 0.24, 25.26], [-7.23, 0.59, 25.7], [-3.95, 2.08, 46.27], [-0.17, 0.2, 46.41], [-11.58, -1.14, 45.89], [-4.21, 4.55, 45.53], [-2.25, 1.41, 45.14], [-8.51, -5.29, 45.17], [-10.02, -1.86, 45.36], [-9.61, -3.71, 45.17], [-2.74, 3.25, 44.0], [-6.74, 4.56, 44.09], [-4.35, 6.22, 43.75], [-5.08, 1.72, 43.53], [-2.73, 0.73, 42.87], [-9.41, -3.44, 42.45], [-11.58, -0.3, 42.52], [-3.64, 2.62, 42.48], [-1.42, -0.62, 42.51], [-4.94, 4.0, 42.1], [-3.03, -1.5, 41.34], [-2.27, 3.0, 41.16], [-4.59, 1.38, 40.99], [-0.68, 0.1, 40.85], [-11.92, -0.82, 40.09], [-4.59, 4.45, 39.68], [-2.42, 1.27, 39.72], [-8.46, -5.39, 39.71], [-10.63, -2.21, 39.68], [-9.76, -4.0, 39.3], [-2.85, 3.28, 38.54], [-6.76, 4.56, 38.4], [-4.43, 6.15, 38.18], [-5.18, 1.69, 38.05], [-2.76, 0.77, 37.29], [-9.42, -3.49, 36.87], [-11.58, -0.32, 36.91], [-3.64, 2.56, 36.9], [-1.47, -0.62, 36.88], [-4.93, 3.95, 36.49], [-3.01, -1.49, 35.73], [-2.26, 2.97, 35.6], [-4.59, 1.38, 35.37], [-0.68, 0.1, 35.24], [-11.92, -0.82, 34.48], [-4.59, 4.45, 34.06], [-2.42, 1.27, 34.1], [-8.46, -5.39, 34.09], [-10.63, -2.21, 34.07], [-9.76, -4.0, 33.69], [-2.85, 3.28, 32.92], [-6.76, 4.55, 32.76], [-4.42, 6.13, 32.57], [-5.19, 1.71, 32.44], [-2.76, 0.76, 31.7], [-9.44, -3.42, 31.23], [-11.52, -0.33, 31.35], [-3.65, 2.56, 31.29], [-1.46, -0.6, 31.25], [-4.97, 3.94, 30.79], [-3.08, -1.52, 30.17], [-2.37, 3.06, 29.95], [-4.49, 1.4, 29.82], [-0.67, 0.02, 29.58], [-11.93, -0.72, 28.71], [-4.61, 4.45, 28.53], [-2.3, 1.35, 28.31], [-8.32, -5.27, 28.64], [-10.72, -2.24, 28.57], [-9.69, -4.0, 28.38], [-2.49, 3.31, 27.19], [-2.09, -1.16, 27.53], [-8.61, -1.1, 46.27], [-4.83, -2.98, 46.41], [-6.92, 2.04, 45.89], [-8.87, 1.37, 45.53], [-6.91, -1.77, 45.14], [-3.85, -2.11, 45.17], [-5.36, 1.32, 45.36], [-4.95, -0.53, 45.17], [-7.4, 0.07, 44.0], [-11.4, 1.38, 44.09], [-9.01, 3.04, 43.75], [-9.74, -1.46, 43.53], [-7.39, -2.45, 42.87], [-4.75, -0.26, 42.45], [-6.92, 2.88, 42.52], [-8.3, -0.56, 42.48], [-6.08, -3.8, 42.51], [-9.6, 0.82, 42.1], [-7.69, -4.68, 41.34], [-6.94, -0.18, 41.16], [-9.25, -1.79, 40.99], [-5.34, -3.08, 40.85], [-7.26, 2.36, 40.09], [-9.26, 1.27, 39.68], [-7.08, -1.9, 39.72], [-3.8, -2.21, 39.71], [-5.97, 0.97, 39.68], [-5.1, -0.82, 39.3], [-7.51, 0.1, 38.54], [-11.42, 1.38, 38.4], [-9.09, 2.97, 38.18], [-9.84, -1.49, 38.05], [-7.42, -2.41, 37.29], [-4.76, -0.32, 36.87], [-6.92, 2.86, 36.91], [-8.3, -0.62, 36.9], [-6.14, -3.8, 36.88], [-9.59, 0.77, 36.49], [-7.67, -4.67, 35.73], [-6.92, -0.21, 35.6], [-9.25, -1.79, 35.37], [-5.34, -3.08, 35.24], [-7.26, 2.36, 34.48], [-9.26, 1.27, 34.06], [-7.08, -1.9, 34.1], [-3.8, -2.21, 34.09], [-5.97, 0.97, 34.07], [-5.1, -0.82, 33.69], [-7.51, 0.1, 32.92], [-11.35, 1.35, 32.84], [-9.1, 2.99, 32.56], [-9.84, -1.43, 32.48], [-7.46, -2.39, 31.67], [-4.72, -0.33, 31.31], [-6.97, 2.89, 31.27], [-8.27, -0.58, 31.19], [-6.18, -3.79, 31.3], [-9.61, 0.8, 30.78], [-7.75, -4.7, 30.37], [-6.92, -0.04, 29.99], [-9.32, -1.72, 29.78], [-5.4, -3.12, 29.62], [-7.03, 2.48, 28.66], [-9.21, 1.47, 28.38], [-6.63, -2.22, 28.0], [-3.56, -1.96, 28.29], [-5.93, 0.92, 28.73], [-4.8, -3.04, 27.08], [-5.02, -0.62, 28.09], [-6.92, -4.45, 27.73]], "largest_force_eV_per_A": 0.062}, "notes_on_the_results": {"warnings": ["BiFeO₃'s bare levels, and so the dipole, are those of its partly filled plane, and may be far from a real surface's. So may the line-up, where the crystals hardly bond.", "The joined cell has rearranged, moving an atom of O in BiFeO₃ by 2.7 Å, and another search could end elsewhere.", "Alone, the slab of BiFeO₃ has rearranged, moving an atom of O by 2.6 Å. Its bare levels are that slab's, and the work is measured against it.", "The joined cell is the search's own, and wasn't started again from the lower bare film, so it may not be the lowest. A lower one would have a higher work, and could have another line-up and dipole.", "The comparison with measurements had each search's own bare slabs and joined cell, so it doesn't test a work that is found this way."]}, "run_times": ["structure search with the learned potential PET-MAD and D3 (212 atoms): 1,236 s on 16 vCPUs (AMD EPYC).", "r²SCAN+rVV10 potentials and edges of a bulk crystal in our DFT code, 2 runs (10 to 18 atoms): 7 to 40 s each on 16 vCPUs (AMD EPYC).", "HSE06 band edges of a bulk crystal in our DFT code, 2 runs (10 to 18 atoms): 23 to 28 s each on 16 vCPUs (AMD EPYC, Intel Xeon).", "r²SCAN+rVV10 relaxation of a slab in our DFT code, 7 runs (72 to 212 atoms): 87 to 1,753 s each on 16 vCPUs (AMD EPYC, Intel Xeon).", "r²SCAN+rVV10 single point of a slab in our DFT code, 3 runs (212 atoms): 361 to 1,491 s each on 60 vCPUs (AMD EPYC, Intel Xeon).", "r²SCAN+rVV10 single point of a slab in our DFT code, 4 runs (72 to 140 atoms): 95 to 350 s each on 16 vCPUs (AMD EPYC, Intel Xeon).", "r²SCAN+rVV10 relaxation of the film that starts from the table's slab in our DFT code (140 atoms): 821 s on 16 vCPUs (Intel Xeon).", "r²SCAN+rVV10 single point of the film that starts from the table's slab in our DFT code (140 atoms): 1,043 s on 16 vCPUs (Intel Xeon).", "HSE06 band edges of BaB₂Se₆, at listed points and over the zone, in our DFT code (18 atoms): 29 s on 16 vCPUs (AMD EPYC).", "HSE06 band edges of BiFeO₃, at listed points and over the zone, in our DFT code (10 atoms): 37 s on 16 vCPUs (Intel Xeon)."]}